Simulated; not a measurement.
{"formula": "La3Pt4Ge6", "space_group": "P2_1/m", "property": "orbital make-up of the electronic states", "method": {"name": "r²SCAN, with Löwdin's projections of the states", "program": "our DFT code", "known_error": "In our tests on 61 crystals, our DFT code and VASP agreed within 0.05 eV on a centre and 1 point on a share nine times in ten, but another choice of orbitals often changes a share by 10 to 60% of itself, and typically moves a centre by 0.1 eV, or by 0.3 for an early metal's d and 0.7 for a metal's p."}, "notes": ["Our DFT code projects the states on free atoms' orbitals, made orthogonal by Löwdin's method, and our own script averages over energy, so counts and shares are approximate.", "A shell's centre is the mean energy of the middle 80% of its filled states, over all its element's atoms, and its marks are the means around their 10% and 90% points. Its count includes its share of the bonds, so a formally empty shell has one too.", "Energies are from the Fermi level, and states are counted down to −12 eV, or −17 for La 5d, Ge 4s and Ge 4p. A shell may have gaps between its marks, so its centre is a mean and needn't be a level. Weight in a distant band can pull a mark far out, and the centre too.", "Densities of states are of both spins, and are converged to about 5%, except beside narrow peaks and in dips. Those at the Fermi level are averaged over about 0.1 eV, so beside a steep edge they take in its tail.", "The rest of the states lies in shells that aren't named, such as most elements' outer s, or in no orbital, as between the atoms. Most metals' empty p shells aren't projected on, so their neighbours' counts and shares take in part of that weight.", "The d shell of La is wide enough to take in part of the neighbours' states, so its weight in the filled states and at the Fermi level can be too high.", "The f shell of La is empty in the free atom, so its count is mixed in from other states, and its weight in the filled states and at the Fermi level depends much on the projection.", "These states are calculated without spin–orbit coupling, which would split Pt 5d."], "structure": {"cell": {"a": 8.924, "b": 4.477, "c": 13.417, "beta": 99.55}, "sites": [["La", "2e", 0.0706, 0.25, 0.3161], ["La", "2e", 0.587, 0.25, 0.3162], ["La", "2e", 0.7646, 0.25, 0.0583], ["Pt", "2e", 0.1493, 0.25, 0.5856], ["Pt", "2e", 0.4709, 0.25, 0.8746], ["Pt", "2e", 0.6458, 0.25, 0.5948], ["Pt", "2e", 0.9663, 0.25, 0.8744], ["Ge", "2e", 0.12, 0.25, 0.0714], ["Ge", "2e", 0.1941, 0.25, 0.7752], ["Ge", "2e", 0.3764, 0.25, 0.497], ["Ge", "2e", 0.4156, 0.25, 0.0716], ["Ge", "2e", 0.6956, 0.25, 0.7815], ["Ge", "2e", 0.8741, 0.25, 0.5038]], "relaxed_in": "r²SCAN", "starting_structure": "a guess, made by putting other elements into another crystal's structure, and relaxing or resizing it with learned potentials"}, "values": {"filled_shells": {"La 5d": {"electrons_per_atom": 2.2, "centre_eV": -2.9, "lower_mark_eV": -8.5, "upper_mark_eV": -0.5}, "La 4f": {"electrons_per_atom": 0.2, "centre_eV": -2.0, "lower_mark_eV": -5.7, "upper_mark_eV": -0.2}, "Pt 5d": {"electrons_per_atom": 8.9, "centre_eV": -3.99, "lower_mark_eV": -5.7, "upper_mark_eV": -2.2}, "Ge 4s": {"electrons_per_atom": 1.4, "centre_eV": -8.83, "lower_mark_eV": -10.9, "upper_mark_eV": -3.0}, "Ge 4p": {"electrons_per_atom": 2.7, "centre_eV": -3.37, "lower_mark_eV": -6.8, "upper_mark_eV": -0.7}}, "states_at_the_fermi_level_per_eV_per_atom": 0.37, "mean_states_per_eV_per_atom_in_ranges_from_the_fermi_level": {"−1.5 to 0 eV": 0.51, "−0.3 to 0 eV": 0.37, "0 to 0.3 eV": 0.39, "0 to 1.5 eV": 0.32}, "shares_at_the_fermi_level_percent": {"Ge 4p": 38, "La 5d": 28, "Pt 5d": 17, "La 4f": 5, "Ge 4s": 5, "the rest": 6}, "states_at_the_fermi_level_per_eV_per_atom_of_its_element": {"La 5d": 0.44, "La 4f": 0.086, "Pt 5d": 0.21, "Ge 4s": 0.043, "Ge 4p": 0.3}}, "ground_state": {"method": "r²SCAN", "program": "our DFT code", "energy_above_hull_meV_per_atom": 0, "magnetic_order": "none"}, "notes_on_the_results": {"notes": ["Within 1.5 eV of the Fermi level the density of states, per eV and atom and averaged over about 0.1 eV, is highest (0.68) at −0.95 eV. Within 1.5 eV of the Fermi level it is lowest (0.19) at +1.15 eV."]}, "run_times": {"this_property": ["Our DFT code, r²SCAN single point with density of states (26 atoms, 96 k-points, 600-point k-mesh for the density of states): 4.7 min on 16 vCPUs (Intel Xeon)."]}}